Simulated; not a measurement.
{"property": "nucleation of a metal on a surface: a small cluster, flat against heaped", "metal": "Al", "atoms": 5, "substrate": "β-Si₃N₄(10-10) with 4.5 NH₂ and 4.5 NH per nm²", "series": ["Al clusters on β-Si₃N₄(10-10) with 4.5 NH₂ and 4.5 NH per nm², by the number of atoms", "Clusters of 5 atoms on β-Si₃N₄(10-10) with 4.5 NH₂ and 4.5 NH per nm², by the metal", "Clusters of 5 Al atoms, by the substrate"], "slab": "The slab was cut from the bulk crystal, with six planes of Si. Its lowest layers are held at the bulk's places, and their cut bonds are capped with H. Its top was annealed with the learned potential PET-MAD-S 1.6, and r²SCAN+rVV10 then chose among several forms. Its cell has 120 atoms.", "method": "Plane-wave PAW DFT, with a dipole correction, a 2×2 k-mesh and 0.03 eV of Gaussian smearing, from which the energies are extrapolated to none. r²SCAN+rVV10 (cutoff 510 eV) chose the structures. PBEsol (510 eV) and rev-vdW-DF2 (510 eV) relaxed those again wherever they give a value, with no wider search. All are on r²SCAN+rVV10's lattice. In the DFT code each final energy had a search for lower electronic states with collinear spins, which doesn't try every magnetic order. There is no spin–orbit, zero-point or thermal term, and no vibrations were calculated. The free atom is in each method's lowest state, which needn't be the real atom's.", "search": "The learned potentials PET-MAD-S v1.6.0 and PET-OMat-S v1.0.0 (with D3) and a third one relaxed 510 random, grown and altered starts, and any that split or came within 4.3 Å of its periodic image was dropped. r²SCAN+rVV10 at 450 eV on a 1×1 k-mesh shifted off Γ began to relax 18 of their low structures, and went on with 5, of which 3 had the full settings. A potential also chose some of the relaxations' steps, but every structure here ends on DFT's own forces (at most 0.06 eV/Å, or 0.08 in the other relaxed methods).", "definitions": "A cluster is heaped if an atom sits on top of others, or stands over 1.2 Å above one and clearly further from the slab, so an upright one counts. Any other is called flat, and can be tilted, puckered or even three-dimensional. Either may be a saddle. One under which a bond of the slab has parted counts apart, as reacted. Reactions, alloying and defects weren't searched for. But for their difference, the energies are of the lower of flat and heaped, and a positive binding is a gain.", "known_errors": "This method missed our own marks against measurements. In r²SCAN+rVV10, dimers' binding on metals had a median error of 47% (0.09 eV; always guessing the measured median gives 34%), too strong in 6 of 14, with the right sign in 10 of 11 changes over 0.1 eV. Lone atoms' binding, nearly all on metals, had a median error of 26% (0.53 eV; always guessing the measured median gives 15%), too strong in 21 of 26, with the right sign in 48 of 62 changes over 0.1 eV. Whether the flat cluster of six is the lower gave the observed wetting in 50 of 59 pairs, and wrongly said 'wets' in 9 and 'does not wet' in 0, while guessing that metals alone are wetted gets 50. No nitride, silica or passivated face was among these. A search of twice the effort from another seed, on 25 random pairs of this sort, ended over 0.1 eV lower for 8 of 129 structures and as much higher for 1 (by at most 1.2 eV, or 11% of that one's binding against free atoms). It found 6 forms that the first hadn't, and missed 3. With a denser mesh (and a metal one layer thicker) or a wider sheet, the binding per atom of 12 clusters of four against free atoms moved by at most 0.09 eV (2%). Heaped less flat moved by at most 0.11 eV (10% of its mean size), but for one case whose new search missed the lowest heap, by 2.0 eV.", "doubts": ["Some of these results are doubtful; see the notes after them."], "note": "Its flat form's atoms differ in height by 1.2 Å, so that form isn't a level layer.", "energies_eV": {"heaped less flat, for the whole cluster (positive if flat is lower)": {"r²SCAN+rVV10": -0.31, "PBEsol": -0.36, "rev-vdW-DF2": -0.44}, "binding per atom, against lone adatoms": {"r²SCAN+rVV10": 1.14, "PBEsol": 1.2, "rev-vdW-DF2": 1.01}, "binding of the last atom, against a lone adatom": {"r²SCAN+rVV10": 1.17, "PBEsol": 1.17, "rev-vdW-DF2": 0.93}, "energy per atom over the bulk metal": {"r²SCAN+rVV10": 1.3, "PBEsol": 1.34, "rev-vdW-DF2": 1.13}, "binding per atom, against free atoms": {"r²SCAN+rVV10": 2.44, "PBEsol": 2.47, "rev-vdW-DF2": 2.21}, "binding against two clusters, of 3 and 2 atoms": {"r²SCAN+rVV10": 1.75, "PBEsol": 1.99, "rev-vdW-DF2": 1.66}}, "agreement_on_the_sign": {"heaped less flat, for the whole cluster (positive if flat is lower)": "all 3 methods agree", "binding per atom, against lone adatoms": "all 3 methods agree"}, "structures_in_r²SCAN+rVV10": {"surface_cell_ang": [[11.56, 0.0], [-1.57, 11.45]], "flat": {"shape": "planar", "raised_atoms": 0, "distances_between_neighbours_ang": [2.46, 2.47, 2.47, 2.51, 2.51, 2.7, 2.71], "each_atom's_nearest_in_the_slab_ang": ["N 1.99", "H 2.81", "H 2.68, H 2.96", "N 2.00", "H 2.68"], "heights_over_the_clean_slab's_highest_atom_but_H_ang": [1.37, 2.26, 1.19, 1.37, 2.38], "largest_move_of_a_slab_atom_but_H_ang": 0.35, "atoms'_Hirshfeld_moments_muB": [0.4, 0.0, 0.0, 0.4, 0.0], "moment_of_the_cell_muB": 1.0, "highest_filled_and_lowest_empty_level_on_the_mesh_from_the_vacuum_eV": [-4.18, -3.0], "binding_within_the_cluster_lifted_off_and_frozen_eV": 9.23, "binding_of_that_frozen_cluster_to_the_slab_eV": 2.64, "distance_to_its_periodic_image_ang": 7.8, "atoms_from_its_middle_ang": ["Al -2.15 -1.41 -0.35", "Al 0.17 -1.74 0.55", "Al -0.71 0.59 -0.53", "Al 0.99 2.38 -0.34", "Al 1.69 0.19 0.67"], "nearest_slab_atoms_ang": ["N -3.07 -2.57 -1.66", "N 2.14 3.34 -1.67", "H 3.07 2.96 -1.43", "H -2.72 -3.52 -1.45", "H 2.08 4.32 -1.37", "H -4.07 -2.47 -1.43", "H 3.48 0.82 -1.21", "H -1.64 1.05 -2.99", "H -0.59 -3.91 -1.07", "H -0.85 4.27 -1.33", "H -4.68 -0.24 -1.10", "H 0.36 -0.70 -2.97", "N -0.27 5.01 -1.72", "Si -2.93 -2.39 -3.44"]}, "heaped": {"shape": "three-dimensional", "raised_atoms": 2, "distances_between_neighbours_ang": [2.51, 2.54, 2.61, 2.63, 2.65, 2.67, 2.84, 2.93], "each_atom's_nearest_in_the_slab_ang": ["N 2.00, N 2.01", "H 2.79, H 3.08", "H 3.20", "H 2.79", "H 3.68"], "heights_over_the_clean_slab's_highest_atom_but_H_ang": [0.9, 1.28, 3.14, 1.35, 3.28], "largest_move_of_a_slab_atom_but_H_ang": 0.25, "atoms'_Hirshfeld_moments_muB": [0.3, 0.1, 0.1, 0.2, 0.3], "moment_of_the_cell_muB": 1.0, "highest_filled_and_lowest_empty_level_on_the_mesh_from_the_vacuum_eV": [-4.28, -3.31], "binding_within_the_cluster_lifted_off_and_frozen_eV": 8.85, "binding_of_that_frozen_cluster_to_the_slab_eV": 3.33, "distance_to_its_periodic_image_ang": 8.5, "atoms_from_its_middle_ang": ["Al 0.51 1.14 -1.09", "Al 0.30 -1.75 -0.71", "Al 1.49 -0.30 1.15", "Al -1.73 -0.23 -0.64", "Al -0.57 1.14 1.29"], "nearest_slab_atoms_ang": ["N 0.21 2.91 -1.97", "N 2.31 1.14 -1.98", "H 0.86 3.56 -1.54", "H 2.84 1.91 -1.58", "H -0.73 3.29 -1.70", "H 2.85 0.30 -1.69", "H -1.27 -1.04 -3.27", "H 0.73 -2.79 -3.26", "H -3.27 0.72 -3.31", "H -4.10 -2.39 -1.42", "Si 2.47 1.21 -3.77", "Si 0.27 3.11 -3.76"]}}, "lone_adatom": {"binding_against_the_free_atom_eV": {"r²SCAN+rVV10": 1.29, "PBEsol": 1.28, "rev-vdW-DF2": 1.2}, "in_r²SCAN+rVV10": {"each_atom's_nearest_in_the_slab_ang": ["N 2.17, N 2.18"], "heights_over_the_clean_slab's_highest_atom_but_H_ang": [0.94], "largest_move_of_a_slab_atom_but_H_ang": 0.24, "bader_charge_e": 0.23, "atoms'_Hirshfeld_moments_muB": [0.6], "moment_of_the_cell_muB": 1.0, "highest_filled_and_lowest_empty_level_on_the_mesh_from_the_vacuum_eV": [-2.32, -1.63]}}, "free_atom's_unpaired_electrons": {"r²SCAN+rVV10": 1.0, "PBEsol": 1.0, "rev-vdW-DF2": 1.0, "HSE06+D3(BJ)": 1.0}, "bulk_metal_cohesive_energy_eV": {"r²SCAN+rVV10": 3.74, "PBEsol": 3.81, "rev-vdW-DF2": 3.35}, "clean_slab_in_r²SCAN+rVV10": {"band_edges_from_the_vacuum_on_a_2x2_mesh_through_Gamma_eV": [-4.8, -0.71]}, "other_runs": "Those of the lone adatom, the clean slab and the other references are in this pair's record of two atoms, and each smaller cluster's in its own.", "notes_on_the_results": {"doubts": ["Under the lone adatom, a slab atom over 4.5 Å away moved by 1.1 Å, so its energy may include a change of the surface itself.", "Under the flat cluster of 4, a slab atom over 4.5 Å away moved by 1.2 Å, so its energy may include a change of the surface itself.", "Under the heaped cluster of 4, a slab atom over 4.5 Å away moved by 1.0 Å, so its energy may include a change of the surface itself."]}, "run_times": ["relaxations with a learned potential, and not DFT, 5 runs (125 atoms): 1 to 72 s each on one shared H100.", "search for a cluster's structures on the learned potential PET-MAD-S v1.6.0 (125 atoms): 1,357 s on 8 vCPUs (AMD EPYC).", "search for a cluster's structures on the learned potential PET-OMat-S v1.0.0 (125 atoms): 976 s on 8 vCPUs (AMD EPYC).", "r²SCAN+rVV10 points of a first look at a cluster, in the DFT code, 6 runs (125 atoms): 11 to 12 s each on one H100.", "r²SCAN+rVV10 points of a first look at a cluster (first steps chosen on PET-MAD-S v1.6.0, corrected to them), in the DFT code, 8 runs (125 atoms): 21 to 24 s each on one H100.", "r²SCAN+rVV10 points of a first look at a cluster (first steps chosen on PET-OMat-S v1.0.0, corrected to them), in the DFT code, 4 runs (125 atoms): 20 to 24 s each on one H100.", "r²SCAN+rVV10 points that relax a cluster, in the DFT code, 4 runs (125 atoms): 11 to 14 s each on one H100.", "r²SCAN+rVV10 points that relax a cluster (first steps chosen on PET-OMat-S v1.0.0, corrected to them), in the DFT code (125 atoms): 46 s on one H100.", "r²SCAN+rVV10 points that relax a cluster, with the search for lower states, in the DFT code, 3 runs (125 atoms): 28 to 36 s each on one H100.", "PBEsol points that relax a cluster, with the search for lower states, in the DFT code, 2 runs (125 atoms): 33 to 55 s each on one H100.", "rev-vdW-DF2 points that relax a cluster, with the search for lower states, in the DFT code, 2 runs (125 atoms): 32 to 33 s each on one H100.", "r²SCAN+rVV10 single points of a cluster lifted off its slab, with the search for lower states, in the DFT code, 2 runs (5 atoms): 10 to 11 s each on one H100."]}